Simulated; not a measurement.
{"formula": "Cs(NH3)2NH2", "space_group": "C222_1", "property": "Bader charges", "method": {"name": "r²SCAN+rVV10, with Bader's analysis of the density", "program": "our DFT code", "known_error": "In our tests on over 100 crystals, our DFT code's and VASP's mean charges of an element differed by 0.01 e in the median, and by about 0.3 e at most, in perchlorates, where our DFT code's match a calculation with all the electrons."}, "notes": ["Sites are numbered by element in the order of the structure's list, and are given only where an element's atoms differ by 0.05 e or more.", "A Bader charge is not an oxidation state: in a salt it's usually smaller, and in an alloy it also counts how the atoms share the space.", "Our own script averages the atoms' charges, and gives any maximum of the density on a bond between two like atoms of a non-metal or metalloid to those atoms.", "The remaining notes are on the crystal's structure and ground state.", "The gap in r²SCAN+rVV10 is typically 20 to 30% too narrow, by our tests."], "values": {"mean_charges_e": {"Cs": 0.85, "N": -1.24, "H": 0.36}, "charges_of_unlike_sites_e": {"N1": -1.3, "N2": -1.21, "H1": 0.27, "H2": 0.38, "H3": 0.36, "H4": 0.42}, "mean_basin_volumes_Å3": {"Cs": 34.1, "N": 19.3, "H": 4.5}}, "structure": {"cell": {"a": 7.051, "b": 10.128, "c": 7.305}, "sites": [["Cs", "4b", 0, 0.0419, 0.25], ["N", "4a", 0.6582, 0, 0], ["N", "8c", 0.2476, 0.3038, 0.4295], ["H", "8c", 0.0664, 0.4961, 0.8913], ["H", "8c", 0.1184, 0.3272, 0.4837], ["H", "8c", 0.2287, 0.3103, 0.2915], ["H", "8c", 0.2234, 0.294, 0.9598]], "relaxed_in": "r²SCAN+rVV10", "starting_structure": "a guess, made by putting other elements into another crystal's structure, and relaxing or resizing it with learned potentials"}, "ground_state": {"method": "r²SCAN+rVV10", "program": "our DFT code", "energy_above_hull_meV_per_atom": 16, "magnetic_order": "none"}, "run_times": {"this_property": ["Our DFT code, r²SCAN+rVV10 single point with Bader charges (24 atoms, 144 k-points): 12 s on 16 vCPUs (Intel Xeon)."]}}